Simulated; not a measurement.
{"material": "Ccce AuSn₄(010) on P2₁3 FeSi(100)", "family": "metals on semiconductors and insulators", "design": {"substrate": "FeSi", "film": "AuSn4", "fit": 1}, "method": "One abrupt interface between two stoichiometric slabs in vacuum, at 0 K, with the film strained to the substrate. Indices are on the axes of each space group's standard setting. Each crystal was relaxed beforehand in r²SCAN+rVV10 in VASP. The learned potential PET-MAD ranked its faces and endings, and with D3 chose the arrangement, and but for magnetic metals and some other magnets set the film's thinning and inner displacements and each slab's far face, which DFT holds as they are. r²SCAN+rVV10 in our DFT code (PAW, 480 eV, dipole correction) relaxed up to 6 Å on each side of the interface, and the same atoms of each slab alone, for up to three pairs of endings. The values are those of the pair with the highest work of separation less the cost of its two cuts, which is the potential's less what the bare slabs gain in DFT. Band edges are those of the unstrained bulk crystals in HSE06, plus any spin–orbit shift from r²SCAN in VASP, lined up by the atoms' potentials in each slab's middle, and followed to the interface along any field there.", "check_against_measurements": {"summary": "The barriers were compared with published measurements on 249 pairs, whatever face was measured and with a pair's two barriers related by its measured gap, and were 0.45 eV off for electrons and 0.53 for holes (root mean square), with the largest misses on wide gaps. Their differences between two substrates under one metal beat predicting none, though for electrons only narrowly without the gaps of over 5 eV, but those between two metals on one substrate didn't: they were 0.44 eV off against 0.38, though 70% of those measured at 0.2 eV or more had the right sign. The works were compared with those of 62 pairs, mostly from liquid drops on ceramics or glass and then raised by 28% (the median by which the solid metals' calculated surface energies exceed their liquids' measured surface tensions), and were 0.76 J/m² too high on average, most of all on nitrides, SiC and diamond, and their differences were worse than predicting none (1.04 against 0.54 J/m²). The dipole is unchecked. Where two metals' barriers were calculated to differ by 0.65 eV or more, the measured difference was typically a third of that, so a ranking of metals is the calculation's, and may not hold in real contacts. The 25 electron barriers that were calculated at 0.6 eV or less, with 1.5 eV or more for holes, were 0.5 eV too low on average. About a fifth of the library was added after this comparison: most of its magnets, ordered alloys and semimetals, every crystal of over 24 atoms, and those with Pr, Nd or a noble gas. Eleven electron barriers with those metals, seven of them Cr's, were then 0.77 eV off, or 0.43 without Cr on BN, which was 2.2 eV too low. Three more were stopped unfinished.", "properties": {"electron barrier": {"bar": "missed, with an error in a change of substrate of 0.63 eV, against a bar of 0.40 and 1.31 for predicting no change", "least_change_taken_as_resolved": "0.65 eV"}, "hole barrier": {"bar": "missed, with an error in a change of substrate of 0.80 eV, against a bar of 0.40 and 1.71 for predicting no change", "least_change_taken_as_resolved": "0.8 eV"}}, "failed": {"a barrier's change between two metals on one substrate": "an error of 0.44 eV, against a bar of 0.40 and 0.38 for predicting no change", "work of separation": "an error in a change of 1.04 J/m², against a bar of 0.45 and 0.54 for predicting no change"}}, "known_limit": "Against measurements of liquid metals on crystals with a gap, this method's works of separation did worse than predicting no change. They are those of ideal, clean faces, and can be many times the measured ones, above all on diamond, SiC and nitrides.", "warnings": ["FeSi is taken to have no magnetic order, and so has no spin here, whether or not r²SCAN would give it a moment.", "Nothing tests how far the two crystals would react in time, or whether this interface could be grown. Other faces, endings or oxygen contents can give very different values."], "caution": "Some of these results are doubtful; see the notes after them.", "substrate": {"formula": "FeSi", "space_group": "P2_13", "lattice_lengths_A": [4.399, 4.399, 4.399], "face": "(100)", "cells_in_the_ending": 1, "outer_planes_before_relaxing": "FeSi, FeSi at 0.9 Å, FeSi at 2.2 Å", "on_the_relaxed_bare_face": "each element's outermost atom lies at a depth of 0.0 Å for Si and 0.0 Å for Fe", "hse06_gap_eV": 1.46, "r2scan_rvv10_gap_without_spin_orbit_coupling_eV": 0.33, "spin_orbit_coupling_included": false, "bare_ionisation_energy_eV": 5.31, "bare_electron_affinity_eV": 3.85}, "film": {"formula": "AuSn4", "space_group": "Ccce", "lattice_lengths_A": [6.533, 11.803, 6.516], "face": "(010)", "cells_in_the_ending": 1, "outer_planes_before_relaxing": "Au, Sn₄ at 1.5 Å (the cut goes through a plane of Au₂, and leaves it partly filled, with Au)", "on_the_relaxed_bare_face": "each element's outermost atom lies at a depth of 0.0 Å for Sn and 2.0 Å for Au", "note": "The lattice lengths are the unstrained crystal's, and the bare levels the strained film's.", "bare_work_function_eV": 4.39}, "fit": "1 cell of AuSn₄(010) on 2 of FeSi(100), with [100] along [011], in 38.7 Å² and 108 atoms; the film is strained by −4.5% and −4.8% in the plane and +5.4% along its normal", "values": {"electron_barrier_eV": 0.78, "hole_barrier_eV": 0.67, "work_of_separation_J_per_m2": 2.16, "shortest_distance_across_A": 2.51, "interface_dipole_eV": -0.24}, "standard_errors": {}, "definitions": {"electron_barrier_eV": "The substrate's conduction edge less the Fermi level.", "hole_barrier_eV": "The Fermi level less the substrate's valence edge.", "work_of_separation_J_per_m2": "The energy to part the interface into two relaxed slabs, with the film still strained.", "shortest_distance_across_A": "The shortest distance between an atom of the substrate and one of the film.", "interface_dipole_eV": "How far joining raises the film's levels against the substrate's, from where a common vacuum level puts them."}, "search": ["the learned potential PET-MAD, with D3's dispersion, relaxed 32 placings, and has a work of separation of 2.22 J/m² for this one", "FeSi ends, before relaxing and in one cell of its face, in FeSi, FeSi at 0.9 Å, FeSi at 2.2 Å", "AuSn₄ ends, before relaxing and in one cell of its face, in Au, Sn₄ at 1.5 Å (the cut goes through a plane of Au₂, and leaves it partly filled, with Au)"], "other_endings": [], "bonding": "shortest distance across 2.51 Å (Au–Si, the film's atom first); contacts within 1.17 times their covalent radii and 0.7 Å of both atoms' shortest: Au–Si 5.2 per nm² at 2.51–2.53 Å, Sn–Fe 20.7 per nm² at 2.67–3.14 Å, Sn–Si 7.8 per nm² at 2.71–2.87 Å, Au–Fe 7.8 per nm² at 2.78–2.86 Å", "structure": {"cell_A": [[4.399, 4.399, 0.0], [-4.399, 4.399, 0.0], [0.0, 0.0, 50.4]], "symbols": "Fe Si Si Fe Fe Si Si Fe Fe Si Si Fe Fe Si Si Fe Fe Si Si Fe Fe Si Si Fe Fe Si Si Fe Fe Si Si Fe Fe Si Si Fe Fe Si Si Fe Fe Si Si Fe Fe Si Si Fe Fe Si Si Fe Fe Si Si Fe Fe Si Si Fe Fe Si Si Fe Fe Si Si Fe Fe Si Si Fe Fe Si Si Fe Fe Si Si Fe Fe Si Si Fe Fe Si Si Fe Au Sn Sn Sn Sn Sn Sn Sn Sn Au Au Sn Sn Sn Sn Sn Sn Sn Sn Au", "substrate_atoms": 88, "positions_from_the_learned_potential_A": [[1.69, 2.61, 7.61], [-0.51, 6.18, 7.58], [-2.6, 4.8, 8.24], [3.94, 3.94, 8.45], [0.48, 1.69, 9.69], [-1.79, 7.0, 9.72], [0.4, 3.99, 10.55], [-1.71, 4.89, 10.64], [1.71, 2.69, 11.84], [-0.41, 6.2, 11.94], [-2.6, 4.8, 12.73], [3.9, 3.9, 12.83], [0.5, 1.7, 14.03], [-1.8, 7.0, 14.13], [0.4, 4.0, 14.93], [-1.7, 4.9, 15.03], [1.7, 2.7, 16.23], [-0.4, 6.2, 16.33], [-2.6, 4.8, 17.13], [3.9, 3.9, 17.23], [0.5, 1.7, 18.43], [-1.8, 7.0, 18.53], [0.4, 4.0, 19.33], [-1.7, 4.9, 19.43], [1.7, 2.7, 20.63], [-0.4, 6.2, 20.73], [-2.6, 4.8, 21.53], [3.9, 3.9, 21.62], [0.5, 1.7, 22.83], [-1.8, 7.0, 22.93], [0.4, 4.0, 23.73], [-1.7, 4.9, 23.82], [1.7, 2.7, 25.03], [-0.4, 6.2, 25.13], [-2.6, 4.8, 25.92], [-0.49, 8.31, 26.01], [0.5, 1.71, 27.22], [-1.79, 6.99, 27.29], [0.38, 3.97, 28.12], [-1.71, 4.89, 28.2], [1.73, 2.65, 29.39], [-0.47, 6.25, 29.52], [-2.7, 4.84, 30.29], [3.84, 4.03, 30.48], [1.69, 7.01, 7.61], [-0.51, 1.78, 7.58], [1.8, 4.8, 8.24], [-0.46, 3.94, 8.45], [0.48, 6.09, 9.69], [-1.79, 2.6, 9.72], [0.4, 8.39, 10.55], [2.69, 4.89, 10.64], [1.71, 7.09, 11.84], [-0.41, 1.8, 11.94], [1.8, 4.8, 12.73], [-0.5, 3.9, 12.83], [0.5, 6.1, 14.03], [-1.8, 2.6, 14.13], [0.4, 8.4, 14.93], [2.7, 4.9, 15.03], [1.7, 7.09, 16.23], [-0.4, 1.8, 16.33], [1.8, 4.8, 17.13], [-0.5, 3.9, 17.23], [0.5, 6.1, 18.43], [-1.8, 2.6, 18.53], [0.4, 8.4, 19.33], [2.7, 4.9, 19.43], [1.7, 7.09, 20.63], [-0.4, 1.8, 20.73], [1.8, 4.8, 21.53], [-0.5, 3.9, 21.62], [0.5, 6.1, 22.83], [-1.8, 2.6, 22.93], [0.4, 8.4, 23.73], [2.7, 4.9, 23.82], [1.7, 7.09, 25.03], [-0.4, 1.8, 25.13], [1.79, 4.8, 25.92], [-0.5, 3.9, 26.01], [0.49, 6.1, 27.23], [-1.81, 2.62, 27.32], [0.4, 8.39, 28.14], [2.7, 4.91, 28.16], [1.69, 7.07, 29.43], [-0.37, 1.8, 29.5], [1.66, 4.84, 30.11], [-0.52, 3.94, 30.46], [-0.49, 1.97, 42.82], [1.5, 5.74, 41.99], [1.93, 2.6, 42.0], [-1.1, 4.43, 42.06], [0.13, 8.31, 42.06], [2.41, 6.35, 39.22], [1.03, 2.0, 39.23], [-0.51, 4.85, 39.18], [-0.46, 7.9, 39.18], [1.72, 4.17, 37.51], [-2.68, 4.17, 37.51], [-0.49, 3.53, 35.77], [3.91, 4.8, 35.8], [1.14, 6.35, 35.65], [-2.09, 6.4, 35.74], [1.72, 2.97, 32.03], [0.21, 8.57, 33.03], [-1.31, 1.98, 32.02], [-1.34, 4.69, 33.16], [0.43, 6.15, 31.91]], "relaxed_positions_A": [[1.69, 2.61, 7.61], [-0.51, 6.18, 7.58], [-2.6, 4.8, 8.24], [3.94, 3.94, 8.45], [0.48, 1.69, 9.69], [-1.79, 7.0, 9.72], [0.4, 3.99, 10.55], [-1.71, 4.89, 10.64], [1.71, 2.69, 11.84], [-0.41, 6.2, 11.94], [-2.6, 4.8, 12.73], [3.9, 3.9, 12.83], [0.5, 1.7, 14.03], [-1.8, 7.0, 14.13], [0.4, 4.0, 14.93], [-1.7, 4.9, 15.03], [1.7, 2.7, 16.23], [-0.4, 6.2, 16.33], [-2.6, 4.8, 17.13], [3.9, 3.9, 17.23], [0.5, 1.7, 18.43], [-1.8, 7.0, 18.53], [0.4, 4.0, 19.33], [-1.7, 4.9, 19.43], [1.7, 2.7, 20.63], [-0.4, 6.2, 20.73], [-2.6, 4.8, 21.53], [3.9, 3.9, 21.62], [0.5, 1.7, 22.83], [-1.8, 7.0, 22.93], [0.4, 4.0, 23.73], [-1.7, 4.9, 23.82], [1.7, 2.7, 25.03], [-0.4, 6.2, 25.13], [-2.6, 4.8, 25.93], [-0.49, 8.3, 26.02], [0.49, 1.71, 27.22], [-1.8, 7.0, 27.3], [0.38, 3.98, 28.13], [-1.71, 4.89, 28.21], [1.71, 2.65, 29.41], [-0.48, 6.25, 29.51], [-2.7, 4.84, 30.3], [3.84, 4.03, 30.48], [1.69, 7.01, 7.61], [-0.51, 1.78, 7.58], [1.8, 4.8, 8.24], [-0.46, 3.94, 8.45], [0.48, 6.09, 9.69], [-1.79, 2.6, 9.72], [0.4, 8.39, 10.55], [2.69, 4.89, 10.64], [1.71, 7.09, 11.84], [-0.41, 1.8, 11.94], [1.8, 4.8, 12.73], [-0.5, 3.9, 12.83], [0.5, 6.1, 14.03], [-1.8, 2.6, 14.13], [0.4, 8.4, 14.93], [2.7, 4.9, 15.03], [1.7, 7.09, 16.23], [-0.4, 1.8, 16.33], [1.8, 4.8, 17.13], [-0.5, 3.9, 17.23], [0.5, 6.1, 18.43], [-1.8, 2.6, 18.53], [0.4, 8.4, 19.33], [2.7, 4.9, 19.43], [1.7, 7.09, 20.63], [-0.4, 1.8, 20.73], [1.8, 4.8, 21.53], [-0.5, 3.9, 21.62], [0.5, 6.1, 22.83], [-1.8, 2.6, 22.93], [0.4, 8.4, 23.73], [2.7, 4.9, 23.82], [1.7, 7.09, 25.03], [-0.4, 1.8, 25.13], [1.79, 4.8, 25.93], [-0.5, 3.9, 26.02], [0.48, 6.1, 27.23], [-1.81, 2.61, 27.33], [0.39, 8.41, 28.15], [2.7, 4.92, 28.18], [1.68, 7.09, 29.44], [-0.38, 1.8, 29.55], [1.67, 4.83, 30.14], [-0.52, 3.93, 30.49], [-0.47, 1.89, 42.9], [1.51, 5.66, 42.07], [1.94, 2.52, 42.08], [-1.09, 4.35, 42.14], [0.15, 8.23, 42.14], [2.43, 6.27, 39.3], [1.04, 1.92, 39.3], [-0.49, 4.77, 39.26], [-0.44, 7.82, 39.26], [1.73, 4.09, 37.59], [-2.67, 4.09, 37.58], [-0.46, 3.41, 35.85], [3.94, 4.71, 35.86], [1.21, 6.26, 35.76], [-2.13, 6.35, 35.78], [1.78, 2.92, 32.06], [0.38, 8.59, 33.08], [-1.29, 1.92, 32.13], [-1.15, 4.63, 33.22], [0.43, 6.21, 31.85]], "largest_force_eV_per_A": 0.035}, "notes_on_the_results": {"warnings": ["Alone, the slab of FeSi has states deep in its gap, as a face that isn't fully reconstructed does. Its bare levels, the dipole and the work may therefore be far from a real surface's, and so may the line-up where the crystals hardly bond.", "The joined cell has rearranged, moving an atom of Sn in AuSn₄ by 2.2 Å, and another search could end elsewhere.", "Alone, the slab of AuSn₄ has rearranged, moving an atom of Au by 3.2 Å. Its bare levels are that slab's, and the work is measured against it."]}, "run_times": ["structure search with the learned potential PET-MAD and D3 (108 atoms): 207 s on 16 vCPUs (AMD EPYC).", "r²SCAN+rVV10 potentials and edges of a bulk crystal in our DFT code (8 atoms): 6 s on 16 vCPUs (AMD EPYC).", "HSE06 band edges of a bulk crystal in our DFT code (8 atoms): 10 s on 16 vCPUs (AMD EPYC).", "r²SCAN+rVV10 relaxation of a slab in our DFT code, 3 runs (20 to 108 atoms): 49 to 398 s each on 16 vCPUs (AMD EPYC, Intel Xeon).", "r²SCAN+rVV10 single point of a slab in our DFT code, 3 runs (20 to 108 atoms): 35 to 302 s each on 16 vCPUs (AMD EPYC)."]}